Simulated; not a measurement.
{"property": "how strain changes a point defect's energies", "host": "wurtzite GaN", "formula": "GaN", "defect": "an interstitial N paired with an interstitial N", "symbol": "N_i–N_i", "method": "Plane-wave PAW DFT, in a supercell of 300 sites with one k-point at Γ, Gaussian smearing of 0.01 eV and no symmetry, at 0 K and without vibrations, dispersion or spin–orbit coupling. Each charge starts from its own lowest site, structure and spin, which a search of many sites, rebonded shapes and random moves had found in r²SCAN and HSE06, without strain and with an older build. HSE06 relaxed the atoms to 0.005 eV/Å without strain, and to 0.01 at each strain of the series. DD-r²SCAN and r²SCAN each moved the atoms again, without strain. Each method has its own lattice and elastic constants, and its cutoff's middle is 510 eV in HSE06, 570 eV in DD-r²SCAN and 570 eV in r²SCAN. DD-r²SCAN is a dielectric-dependent global hybrid on r²SCAN, whose 18.4% of exact exchange is the inverse of r²SCAN's optical permittivity. G₀W₀ gives only the slope of the host's gap, on r²SCAN's orbitals and lattice and among 6×6×2 k-points, and warned that its gap or screening isn't converged. Each relaxed cell was searched for lower electronic states, with an open shell's net spin held. A strained one starts from the unstrained structure and magnetic order, so another form may come lower under strain. Dipoles come from the stress less the perfect supercell's, averaged over the defect's own symmetry. Charged formation energies have Kumagai and Oba's correction, with r²SCAN's static permittivity and its slope in the strain. Their dipoles take the band edge's own slope, in place of the program's estimated offset.", "known_error": "Against measurements, and as a share of their mean size, HSE06 missed the volumes of 12 dopants in Si, Ge, GaAs and diamond by 20% on average, the pressure shifts of 16 levels in Si, Ge, GaAs and InP by 19%, and the traceless dipoles of 6 defects in Si and diamond by 26%, with every clear sign right. Most of those levels' shifts are largely the band's own. No other host was checked, and so no oxide or nitride.", "definitions": "Strain and stress are positive in tension. The conventional cell's a lies along x and its b in the plane of x and y, and tensors are listed as xx, yy, zz, yz, xz and xy. The elastic dipole is minus the formation energy's slope in the strain, with the atoms' chemical potentials fixed. The relaxation volume is that energy's slope in the pressure, where 1 Å³ is 6.24 meV/GPa. It's the crystal's change of volume at a fixed number of sites. An atom's listed neighbours are only its nearest, and may leave out bonds that are over about a tenth longer. A charged defect's values depend on where its electrons go, and have the Fermi level tied to the valence band's top unless they name the conduction band. Where a strain splits either edge, dipoles and slopes take its mean, while the series takes the highest valence state and the lowest conduction one. Under biaxial strain the crystal is a film on the named plane with a free face, and under uniaxial stress a bar along the named direction with free sides, both by linear elasticity. Slopes are for the printed orientation under each equivalent plane or direction. The series takes at each sign the one that lowers the energy most, as if the defect could turn. Each charge is oriented and turned by itself, so the difference of two charges' printed slopes needn't be a level's. The values hold only for the printed form and its copies under the host's symmetry. Any form on an unlike site or along an unlike bond (basal instead of along c, or the reverse) wasn't strained, though it can lie close in energy and have slopes of the other sign.", "notes": [], "host_crystal": {"space_group": "P6_3mc", "a_b_c_Å": {"HSE06": [3.185, 3.185, 5.178], "DD-r²SCAN": [3.171, 3.171, 5.157], "r²SCAN": [3.184, 3.184, 5.184]}, "volume_per_atom_Å3": {"HSE06": 11.37, "DD-r²SCAN": 11.23, "r²SCAN": 11.38}, "bulk_modulus_GPa": {"HSE06": 199, "DD-r²SCAN": 209, "r²SCAN": 196}, "elastic_constants_in_HSE06_GPa": {"C11": 368, "C12": 134, "C13": 96, "C33": 402, "C44": 101, "C66": 117}, "band_gap_eV": {"HSE06": 3.22, "DD-r²SCAN": 3.81, "r²SCAN": 2.37}, "gap_under_pressure_meV_per_GPa": {"HSE06": 38.6, "DD-r²SCAN": 37.6, "r²SCAN": 35.7, "G₀W₀": 46.2}, "dipole_to_add_per_unit_charge_for_the_conduction_band_in_HSE06_eV": [5.9, 5.9, 11.2, 0.0, 0.0, 0.0]}, "states": [{"charge": 2, "net_spin_μB": 0, "structure_in_HSE06": {"point_group_within_0.1_Å": "m", "in_words": "One Ga lies between the sites, with 4 N at 1.84 to 2.02 Å. One N lies between the sites, with 2 N at 1.26 to 1.33 Å and 1 Ga at 1.90 Å. One N lies between the sites, with 2 N at 1.26 to 1.36 Å and 1 Ga at 1.94 Å. A site of Ga, which in the perfect crystal has 4 neighbours at a mean 1.95 Å, is empty, with 1 N at 1.80 Å and 3 N at 2.19 to 2.21 Å from its middle. In all, the count of empty sites is 1, and that of guests and atoms off their own sites 4. The host's other largest moves are Ga by 0.47 Å and N by 0.30 Å.", "nearest_atoms_Å": ["Ga -0.85 0.49 -0.85", "N 0.76 -0.44 -0.46", "N 0.65 -0.38 0.79", "N -0.48 0.28 1.13", "N 1.76 -1.01 -1.13", "N -0.19 2.13 -1.34", "N -1.94 -0.90 -1.34", "Ga 1.91 -1.10 2.09"]}, "Bader_charges_and_volumes_in_HSE06": "Ga +1.67 e and 8.5 Å³; N -0.28 e and 8.2 Å³; N -0.27 e and 8.3 Å³; the perfect host's Ga +1.69 e and 9.1 Å³; the perfect host's N -1.69 e and 13.7 Å³", "elastic_dipole_eV": {"HSE06": [38.8, 28.7, 10.1, -1.8, 3.2, -8.7], "DD-r²SCAN": [40.0, 29.7, 10.4, -1.8, 3.2, -9.0], "r²SCAN": [39.3, 29.1, 10.4, -1.8, 3.1, -8.8]}, "relaxation_volume_Å3": {"HSE06": 20.8, "DD-r²SCAN": 20.4, "r²SCAN": 21.4}, "relaxation_volume_with_the_Fermi_level_at_the_conduction_band_Å3": {"HSE06": 33.2, "DD-r²SCAN": 32.5, "r²SCAN": 32.9}, "slopes_of_the_formation_energy": {"meV_per_%_of_biaxial_strain": {"(0 0 1)": {"HSE06": -626, "DD-r²SCAN": -647, "r²SCAN": -635}}, "meV_per_%_of_strain_under_uniaxial_stress": {"[1 0 0], [0 1 0]": {"HSE06": -279, "DD-r²SCAN": -286, "r²SCAN": -282}, "[1 1 0]": {"HSE06": -80, "DD-r²SCAN": -80, "r²SCAN": -80}}}}, {"charge": 1, "net_spin_μB": 1, "structure_in_HSE06": {"point_group_within_0.04_Å": "1", "in_words": "One Ga has 3 N at 1.85 to 1.86 Å and 1 N at 2.01 Å, and lies 0.85 Å from a site of Ga, which in the perfect crystal has 4 neighbours at a mean 1.95 Å. One N lies between the sites, with 2 N at 1.34 to 1.39 Å and 1 Ga at 1.85 Å. One N has 1 N at 1.39 Å and 3 Ga at 1.94 to 2.01 Å, and lies 0.53 Å from a site of N, which in the perfect crystal has 4 neighbours at a mean 1.95 Å. In all, the count of empty sites is 0, and that of guests and atoms off their own sites 4. The host's other largest moves are Ga by 0.43 Å, N by 0.35 Å and N by 0.32 Å. The largest moments, in μB, are 0.35 on N and 0.32 on N.", "nearest_atoms_Å": ["Ga -0.82 0.48 -1.00", "N 0.84 -0.25 -0.63", "N -0.56 0.27 0.98", "N 0.55 -0.50 0.66", "N 1.73 -1.04 -1.33", "N -0.27 2.17 -1.54", "N -1.96 -0.89 -1.51", "Ga 1.82 -1.11 1.89", "Ga -1.88 -0.89 1.82", "Ga -0.19 1.99 1.81"]}, "Bader_charges_and_volumes_in_HSE06": "Ga +1.67 e and 8.5 Å³; N -0.45 e and 8.7 Å³; N -1.08 e and 10.7 Å³", "elastic_dipole_eV": {"HSE06": [37.5, 25.8, 9.5, -3.2, 3.1, -10.6], "DD-r²SCAN": [38.7, 26.8, 9.9, -3.3, 3.1, -11.0], "r²SCAN": [37.5, 26.1, 9.8, -3.2, 3.0, -10.6]}, "relaxation_volume_Å3": {"HSE06": 19.5, "DD-r²SCAN": 19.2, "r²SCAN": 19.9}, "relaxation_volume_with_the_Fermi_level_at_the_conduction_band_Å3": {"HSE06": 25.7, "DD-r²SCAN": 25.2, "r²SCAN": 25.7}, "slopes_of_the_formation_energy": {"meV_per_%_of_biaxial_strain": {"(0 0 1)": {"HSE06": -587, "DD-r²SCAN": -607, "r²SCAN": -589}}, "meV_per_%_of_strain_under_uniaxial_stress": {"[1 0 0]": {"HSE06": -277, "DD-r²SCAN": -283, "r²SCAN": -275}, "[1 1 0]": {"HSE06": -39, "DD-r²SCAN": -38, "r²SCAN": -40}, "[0 1 0]": {"HSE06": -282, "DD-r²SCAN": -291, "r²SCAN": -282}}}}, {"charge": 0, "net_spin_μB": 0, "structure_in_HSE06": {"point_group_within_0.1_Å": "1", "in_words": "One N lies between the sites, with 1 N at 1.22 Å and 2 Ga at 1.95 to 2.04 Å. One N has 1 N at 1.34 Å and 2 Ga at 1.87 to 1.96 Å, and lies 0.57 Å from a site of N, which in the perfect crystal has 4 neighbours at a mean 1.95 Å. One N has 2 N at 1.22 to 1.34 Å and 1 Ga at 1.89 Å, and lies 0.80 Å from a site of N, which in the perfect crystal has 4 neighbours at a mean 1.95 Å. The host's other largest moves are Ga by 0.53 Å and Ga by 0.43 Å.", "nearest_atoms_Å": ["N 0.80 0.24 -0.68", "N -1.06 0.02 0.39", "N 0.26 -0.26 0.29", "Ga -2.29 -1.20 1.08", "Ga 1.48 -1.37 1.22", "Ga -0.59 -0.12 -2.00", "Ga -0.68 1.82 1.07", "Ga 2.59 -0.24 -1.52"]}, "Bader_charges_and_volumes_in_HSE06": "N -0.63 e and 8.2 Å³; N -1.03 e and 11.4 Å³; N -0.35 e and 8.1 Å³", "elastic_dipole_eV": {"HSE06": [24.9, 20.4, 26.7, -2.4, 3.8, -7.0], "DD-r²SCAN": [25.9, 21.1, 27.2, -2.5, 4.1, -7.1], "r²SCAN": [24.9, 20.3, 26.5, -2.5, 3.9, -6.9]}, "relaxation_volume_Å3": {"HSE06": 19.3, "DD-r²SCAN": 19.0, "r²SCAN": 19.5}, "slopes_of_the_formation_energy": {"meV_per_%_of_biaxial_strain": {"(0 0 1)": {"HSE06": -325, "DD-r²SCAN": -338, "r²SCAN": -327}}, "meV_per_%_of_strain_under_uniaxial_stress": {"[1 0 0]": {"HSE06": -140, "DD-r²SCAN": -146, "r²SCAN": -142}, "[1 1 0]": {"HSE06": -15, "DD-r²SCAN": -16, "r²SCAN": -16}, "[0 1 0]": {"HSE06": -176, "DD-r²SCAN": -180, "r²SCAN": -174}}}}], "levels": [{"transition": "(+2/+1)", "above_the_valence_band_eV": {"HSE06": 1.77, "DD-r²SCAN": 1.91, "r²SCAN": 1.28}, "growth_of_its_distance_from_the_valence_band_meV_per_GPa": {"HSE06": -8, "DD-r²SCAN": -8, "r²SCAN": -9}, "growth_of_its_distance_from_the_conduction_band_meV_per_GPa": {"HSE06": 47, "DD-r²SCAN": 45, "r²SCAN": 45}}, {"transition": "(+1/0)", "above_the_valence_band_eV": {"HSE06": 2.34, "DD-r²SCAN": 2.51, "r²SCAN": 1.59}, "growth_of_its_distance_from_the_valence_band_meV_per_GPa": {"HSE06": -1, "DD-r²SCAN": -1, "r²SCAN": -3}, "growth_of_its_distance_from_the_conduction_band_meV_per_GPa": {"HSE06": 40, "DD-r²SCAN": 39, "r²SCAN": 38}}], "agreement_of_the_methods": "Each of the defect's volumes and slopes has 3 methods. Of the 19 that aren't close to zero, they agree on every sign, and their range is a median 3% of the largest size. They agree on the order of the charges' volumes.", "series_in_HSE06": {"hydrostatic_pressure": {"volume_change_%": [-1.5, 0.0, 1.5], "pressure_GPa": [3.09, 0.0, -2.88], "band_gap_eV": [3.341, 3.225, 3.11], "charge_+2": {"change_in_formation_energy_meV": [392, 0, -380], "the_same_at_the_conduction_band_meV": [624, 0, -610], "mean_distance_from_N_to_its_2_nearest_N_Å": [1.3, 1.302, 1.304]}, "charge_+1": {"change_in_formation_energy_meV": [369, 0, -357], "the_same_at_the_conduction_band_meV": [485, 0, -472], "mean_distance_from_N_to_its_2_nearest_N_Å": [1.359, 1.362, 1.364], "mean_distance_from_N_to_its_1_nearest_N_Å": [1.389, 1.392, 1.395]}, "charge_0": {"change_in_formation_energy_meV": [365, 0, -356], "mean_distance_from_N_to_its_1_nearest_N_Å": [1.286, 1.284, 1.284], "mean_distance_from_N_to_its_2_nearest_N_Å": [1.285, 1.285, 1.284]}, "(+2/+1)_above_the_valence_band_eV": [1.752, 1.775, 1.797], "(+1/0)_above_the_valence_band_eV": [2.331, 2.336, 2.337]}, "biaxial_strain_on_(0 0 1)": {"strain_%": [-2.0, -1.0, 0.0, 1.0, 2.0], "stress_GPa": [-9.77, -4.71, 0.0, 4.37, 8.4], "volume_change_per_unit_strain": 1.52, "band_gap_eV": [3.321, 3.282, 3.225, 3.094, 2.944], "rise_of_the_valence_top_beyond_its_mean_slope_meV": [15, 4, 0, 62, 137], "charge_+2": {"change_in_formation_energy_meV": [1301, 639, 0, -496, -953], "the_same_at_the_conduction_band_meV": [1493, 753, 0, -758, -1515], "mean_distance_from_N_to_its_2_nearest_N_Å": [1.298, 1.3, 1.302, 1.304, 1.305]}, "charge_+1": {"change_in_formation_energy_meV": [1212, 597, 0, -519, -1010], "the_same_at_the_conduction_band_meV": [1308, 654, 0, -650, -1290], "mean_distance_from_N_to_its_2_nearest_N_Å": [1.36, 1.361, 1.362, 1.362, 1.363], "mean_distance_from_N_to_its_1_nearest_N_Å": [1.383, 1.388, 1.392, 1.396, 1.4]}, "charge_0": {"change_in_formation_energy_meV": [658, 327, 0, -323, -642], "mean_distance_from_N_to_its_1_nearest_N_Å": [1.274, 1.28, 1.284, 1.291, 1.297], "mean_distance_from_N_to_its_2_nearest_N_Å": [1.275, 1.279, 1.285, 1.291, 1.297]}, "(+2/+1)_above_the_valence_band_eV": [1.686, 1.733, 1.775, 1.752, 1.718], "(+1/0)_above_the_valence_band_eV": [1.781, 2.066, 2.336, 2.531, 2.703]}, "uniaxial_stress_along_[1 0 0]_unless_another_is_named": {"strain_%": [-1.0, 0.0, 1.0], "stress_GPa": [-3.15, 0.0, 3.02], "volume_change_per_unit_strain": 0.52, "band_gap_eV": [3.206, 3.225, 3.166], "rise_of_the_valence_top_beyond_its_mean_slope_meV": [39, 0, 36], "charge_+2": {"direction": ["[1 1 0]", null, "[1 0 0]"], "change_in_formation_energy_meV": [155, 0, -208], "the_same_at_the_conduction_band_meV": [117, 0, -326], "mean_distance_from_N_to_its_2_nearest_N_Å": [1.302, 1.302, 1.303]}, "charge_+1": {"direction": ["[1 1 0]", null, "[0 1 0]"], "change_in_formation_energy_meV": [76, 0, -245], "the_same_at_the_conduction_band_meV": [57, 0, -304], "mean_distance_from_N_to_its_2_nearest_N_Å": [1.362, 1.362, 1.362], "mean_distance_from_N_to_its_1_nearest_N_Å": [1.391, 1.392, 1.394]}, "charge_0": {"direction": ["[1 1 0]", null, "[0 1 0]"], "change_in_formation_energy_meV": [14, 0, -176], "mean_distance_from_N_to_its_1_nearest_N_Å": [1.284, 1.284, 1.285], "mean_distance_from_N_to_its_2_nearest_N_Å": [1.284, 1.285, 1.285]}, "(+2/+1)_above_the_valence_band_eV": [1.696, 1.775, 1.738], "(+1/0)_above_the_valence_band_eV": [2.274, 2.336, 2.404]}}, "run_times": ["HSE06 relaxation and search for lower states of the perfect supercell, in the DFT code (300 atoms): 44 s on one H100.", "HSE06 relaxation and search for lower states, in the DFT code, 3 runs (302 atoms): 51 to 84 s each on one H100.", "HSE06 relaxations and searches for lower states under strain of the perfect supercell, in the DFT code, 5 runs (300 atoms): 83 to 145 s each on one H200.", "HSE06 relaxations and searches for lower states under strain, in the DFT code, 3 runs (302 atoms): 350 to 404 s each on one H100.", "DD-r²SCAN relaxation and search for lower states of the perfect supercell, in the DFT code (300 atoms): 58 s on one H200.", "DD-r²SCAN relaxation and search for lower states, in the DFT code, 3 runs (302 atoms): 66 to 75 s each on one H100.", "r²SCAN relaxation and search for lower states of the perfect supercell, in the DFT code (300 atoms): 103 s on 32 vCPUs (AMD EPYC).", "r²SCAN relaxation and search for lower states, in the DFT code, 3 runs (302 atoms): 201 to 324 s each on 32 vCPUs (AMD EPYC, Intel Xeon)."]}